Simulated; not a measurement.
{"formula": "Cd3GeO5", "space_group": "P4/nmm", "property": "band gap", "method": {"name": "HSE06, without phonons or spin–orbit coupling, but for the values that name the coupling", "program": "dft", "known_error": "In our tests on 31 oxides and halides of Zn, Cd, Ga, In, Ge, Sn or Sb, HSE06's gap was nearly always narrower than the measured one, by 0.55 eV on average."}, "structure": {"origin_choice": 2, "cell": {"a": 6.916, "c": 5.127}, "sites": [["Cd", "2c", 0.25, 0.25, 0.4647], ["Cd", "4d", 0, 0, 0], ["Ge", "2b", 0.75, 0.25, 0.5], ["O", "2c", 0.25, 0.25, 0.881], ["O", "8i", 0.25, 0.5519, 0.2871]], "relaxed_in": "r²SCAN", "starting_structure": "a guess, made by putting other elements into another crystal's structure, and relaxing or resizing it with learned potentials"}, "values": {"band_gap_eV": 1.95, "gap_type": "direct", "valence_top_at": "Γ", "conduction_bottom_at": "Γ", "least_direct_gap_eV": 1.95, "band_gap_with_spin_orbit_eV": 1.95}, "ground_state": {"method": "r²SCAN", "program": "dft", "energy_above_hull_meV_per_atom": 22, "band_gap_eV": 1.02, "magnetic_order": "none"}, "notes_on_the_results": {"notes": ["Spin–orbit coupling doesn't change the gap in r²SCAN on this structure, and so is taken not to change HSE06's."]}, "run_times": {"this_property": ["HSE06 single point with band energies (18 atoms, 64 k-points, bands at 1 k-point): 62 s on 16 vCPUs (Intel Xeon).", "r²SCAN+SOC single point with band energies (18 atoms, 48 k-points, with a search for the band edges over many further k-points): 26 s on 16 vCPUs (Intel Xeon).", "Together these used 23 vCPU-minutes.", "Of these, the runs added for a study of the band edges with spin–orbit coupling (methods run: r²SCAN+SOC) used 6.9 vCPU-minutes.", "A calculation may also rest on runs that weren't added for it."]}}